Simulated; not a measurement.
{"series": "Adsorption of AlEt3 on fluorinated crystalline oxides", "what_changes": "the oxide", "about": "These values are gathered from the members' own records, and the series may have further members that aren't given here. A pair of members is compared in the methods that have both. The methods disagree on it if two put it in opposite orders, each by more than any stated margin, and it's otherwise too close to tell if one is within that margin. Signs are counted likewise. A percentage is null where the mean size is within the margin. Agreement between methods doesn't show that they're right.", "quantities": [{"quantity": "adsorption energy, in eV", "methods_and_checks": ["Plane-wave PAW DFT, with one adsorbate in a periodic slab's cell. A learned potential proposed the poses, r²SCAN+rVV10 relaxed the best, and the other functionals took its lowest structure, which they relaxed again on metals and left as it was elsewhere, so another form may be lower in them. Each value is for the lowest structure found in which the adsorbate stays whole, counted from the clean slab and the free adsorbate, and is negative for binding. A member that reacted in every start, or in effect in its lowest structure, is missing. Reactions weren't searched for and no barrier was calculated, so a member with no remark on a lower product may be only metastable too. Members can also differ in their cell, as each one's coverage shows, and unlike surfaces in their slab's thickness and in how fully they're ended."], "members": [{"member": "fluorinated α-Al₂O₃(0001), with 15.3 bridging F per nm²", "note": "0.7 per nm²; no bond to the surface; counted from the monomer, though its vapour can be largely dimers; its class is unchecked against measurements", "r²SCAN+rVV10": -0.57, "rev-vdW-DF2": -0.49, "RPBE-D3": -0.57, "HSE06-D3": -0.69, "ωB97M-V": -0.63}, {"member": "α-cristobalite SiO₂(101) with 4.9 F per nm²", "note": "0.6 per nm²; Al partly bonded to the surface's F at 2.23 Å; counted from the monomer, though its vapour can be largely dimers; its class is unchecked against measurements", "r²SCAN+rVV10": -0.69, "rev-vdW-DF2": -0.56, "RPBE-D3": -0.54, "HSE06-D3": -0.71, "ωB97M-V": -0.71}, {"member": "fluorinated anatase TiO₂(101), with 5.2 terminal F and 5.2 bridging F per nm²", "note": "0.9 per nm²; Al bonded to the surface's F at 1.77 Å; counted from the monomer, though its vapour can be largely dimers; on a denser k-mesh than usual; this state may have a partly filled band, so its energy may depend more than usual on the coverage; the search also met a lower product of a reaction, at -4.30 eV in r²SCAN+rVV10; that product may have a partly filled band, so its energy may depend more than usual on the coverage; its class is unchecked against measurements; its own record has a doubt", "r²SCAN+rVV10": -1.54, "rev-vdW-DF2": -1.33, "RPBE-D3": -1.31}, {"member": "fluorinated wurtzite ZnO(10-10), with 11.9 F per nm²", "note": "0.7 per nm²; Al bonded to the surface's F at 1.78 Å, with 1 Zn–O bond of the slab opened; counted from a metastable form of the clean slab; counted from the monomer, though its vapour can be largely dimers; its class is unchecked against measurements", "r²SCAN+rVV10": -1.91, "rev-vdW-DF2": -1.66, "RPBE-D3": -1.65, "HSE06-D3": -1.8, "ωB97M-V": -1.81}, {"member": "fluorinated β-Ga₂O₃(010), with 2.9 terminal F and 8.7 bridging F per nm²", "note": "0.7 per nm²; Al bonded to the surface's F at 1.75 Å, with 1 Al–C bond much stretched, with 1 Ga–F bond of the slab opened; counted from a metastable form of the clean slab; counted from the monomer, though its vapour can be largely dimers; the search also met a lower product of a reaction, at -4.28 eV in r²SCAN+rVV10; its class is unchecked against measurements; its own record has a doubt", "rev-vdW-DF2": -2.69, "RPBE-D3": -2.47, "HSE06-D3": -2.95, "ωB97M-V": -2.98}, {"member": "fluorinated bixbyite Y₂O₃(111), with 3.1 bridging F per nm²", "note": "0.5 per nm²; Al bonded to the surface's O at 1.81 Å; counted from the monomer, though its vapour can be largely dimers; its class is unchecked against measurements", "r²SCAN+rVV10": -2.73, "rev-vdW-DF2": -2.27, "RPBE-D3": -2.16, "HSE06-D3": -2.9, "ωB97M-V": -2.76}, {"member": "fluorinated monoclinic ZrO₂(-111), with 18.0 F per nm²", "note": "0.8 per nm²; C bonded to the surface's Zr at 2.34 Å, with 1 Al–C bond much stretched, with 3 Zr–F bonds of the slab opened; counted from a metastable form of the clean slab; counted from the monomer, though its vapour can be largely dimers; its class is unchecked against measurements; its own record has a doubt", "r²SCAN+rVV10": -1.28, "rev-vdW-DF2": -0.94, "RPBE-D3": -0.69, "HSE06-D3": -1.4, "ωB97M-V": -1.36}, {"member": "fluorinated bixbyite In₂O₃(111), with 3.4 bridging F per nm²", "note": "0.6 per nm²; Al bonded to the surface's O at 1.82 Å; counted from the monomer, though its vapour can be largely dimers; the search also met a lower product of a reaction, at -3.55 eV in r²SCAN+rVV10; that product may have a partly filled band, so its energy may depend more than usual on the coverage; its class is unchecked against measurements; its own record has a doubt", "r²SCAN+rVV10": -2.29, "rev-vdW-DF2": -1.81, "RPBE-D3": -1.63, "HSE06-D3": -2.33, "ωB97M-V": -2.3}, {"member": "fluorinated monoclinic HfO₂(-111), with 18.3 F per nm²", "note": "0.8 per nm²; C bonded to the surface's Hf at 2.32 Å, with 1 Al–C bond much stretched, with 3 Hf–F bonds of the slab opened; counted from a metastable form of the clean slab; counted from the monomer, though its vapour can be largely dimers; its class is unchecked against measurements; its own record has a doubt", "rev-vdW-DF2": -0.87, "RPBE-D3": -0.59, "HSE06-D3": -1.37, "ωB97M-V": -1.38}]}]}